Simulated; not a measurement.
{"series": "Adsorption of the hydrides of Si, P, S and Cl on β-Si₃N₄(0001) with 6.0 NH₂ and 6.0 NH per nm², beyond DFT", "what_changes": "the element", "about": "These values are gathered from the members' own records, and the series may have further members that aren't given here. A pair of members is compared in the methods that have both. The methods disagree on it if two put it in opposite orders, each by more than any stated margin, and it's otherwise too close to tell if one is within that margin. Signs are counted likewise. A percentage is null where the mean size is within the margin. Agreement between methods doesn't show that they're right.", "quantities": [{"quantity": "adsorption energy, in eV", "methods_and_checks": ["Plane-wave PAW DFT, with one adsorbate in a periodic slab's cell. A learned potential proposed the poses, r²SCAN+rVV10 relaxed the best, and the other functionals took its lowest structure, which they relaxed again on metals and left as it was elsewhere, so another form may be lower in them. Each value is for the lowest structure found in which the adsorbate stays whole, counted from the clean slab and the free adsorbate, and is negative for binding. A member that reacted in every start, or in effect in its lowest structure, is missing. Reactions weren't searched for and no barrier was calculated, so a member with no remark on a lower product may be only metastable too. Members can also differ in their cell, as each one's coverage shows, and unlike surfaces in their slab's thickness and in how fully they're ended. The methods beyond DFT are single points on r²SCAN+rVV10's structures. The RPA takes the whole slab and PBEsol's orbitals, and rSE adds renormalised single excitations. A CCSD(T)-corrected value is RPA+rSE's on the slab, or failing that r²SCAN+rVV10's, plus CCSD(T)'s difference from it on a capped cluster."], "members": [{"member": "SiH4", "note": "0.7 per nm²; no bond to the surface; in r²SCAN+rVV10 its class is unchecked against measurements; in CCSD(T) its class is unchecked against measurements", "CCSD(T)-corrected": -0.2, "RPA+rSE": -0.22, "RPA": -0.13, "r²SCAN+rVV10": -0.23, "rev-vdW-DF2": -0.18, "RPBE-D3": -0.23, "HSE06-D3": -0.29, "ωB97M-V": -0.27}, {"member": "PH3", "note": "0.7 per nm²; no bond to the surface; in r²SCAN+rVV10 its class is unchecked against measurements; in CCSD(T) its class is unchecked against measurements", "CCSD(T)-corrected": -0.21, "RPA+rSE": -0.22, "RPA": -0.15, "r²SCAN+rVV10": -0.25, "rev-vdW-DF2": -0.21, "RPBE-D3": -0.24, "HSE06-D3": -0.3, "ωB97M-V": -0.26}, {"member": "H2S", "note": "0.7 per nm²; hydrogen-bonded; in r²SCAN+rVV10 its class is unchecked against measurements; in CCSD(T) its class is unchecked against measurements", "CCSD(T)-corrected": -0.25, "RPA+rSE": -0.26, "RPA": -0.18, "r²SCAN+rVV10": -0.32, "rev-vdW-DF2": -0.28, "RPBE-D3": -0.33, "HSE06-D3": -0.36, "ωB97M-V": -0.28}, {"member": "HCl", "note": "0.7 per nm²; no bond to the surface; the search also met a lower product of a reaction, at -1.07 eV in r²SCAN+rVV10; in r²SCAN+rVV10 its class is unchecked against measurements; in CCSD(T) its class is unchecked against measurements", "CCSD(T)-corrected": -0.13, "RPA+rSE": -0.13, "RPA": -0.09, "r²SCAN+rVV10": -0.14, "rev-vdW-DF2": -0.13, "RPBE-D3": -0.15, "HSE06-D3": -0.16, "ωB97M-V": -0.14}], "agreement": {"margin": 0.05, "all methods": {"on_each_member's_sign": {"agree": 4, "disagree": 0}, "on_each_pair's_order": {"agree": 2, "disagree": 0, "too_close_to_tell": 4}}, "RPA+rSE against CCSD(T)-corrected": {"on_each_member's_sign": {"agree": 4, "disagree": 0}, "on_each_pair's_order": {"agree": 3, "disagree": 0, "too_close_to_tell": 3}, "mean_difference": -0.01, "mean_absolute_difference_as_percent_of_the_mean_size": 5.1, "mean_absolute_difference_in_changes_between_members_as_percent_of_their_mean_size": 16.2}, "RPA against CCSD(T)-corrected": {"on_each_member's_sign": {"agree": 4, "disagree": 0}, "on_each_pair's_order": {"agree": 2, "disagree": 0, "too_close_to_tell": 4}, "mean_difference": 0.06, "mean_absolute_difference_as_percent_of_the_mean_size": 30.4, "mean_absolute_difference_in_changes_between_members_as_percent_of_their_mean_size": 27.0}, "r²SCAN+rVV10 against CCSD(T)-corrected": {"on_each_member's_sign": {"agree": 4, "disagree": 0}, "on_each_pair's_order": {"agree": 3, "disagree": 0, "too_close_to_tell": 3}, "mean_difference": -0.0375, "mean_absolute_difference_as_percent_of_the_mean_size": 19.0, "mean_absolute_difference_in_changes_between_members_as_percent_of_their_mean_size": 51.4}, "rev-vdW-DF2 against CCSD(T)-corrected": {"on_each_member's_sign": {"agree": 4, "disagree": 0}, "on_each_pair's_order": {"agree": 2, "disagree": 0, "too_close_to_tell": 4}, "mean_difference": -0.0025, "mean_absolute_difference_as_percent_of_the_mean_size": 6.3, "mean_absolute_difference_in_changes_between_members_as_percent_of_their_mean_size": 40.5}, "RPBE-D3 against CCSD(T)-corrected": {"on_each_member's_sign": {"agree": 4, "disagree": 0}, "on_each_pair's_order": {"agree": 3, "disagree": 0, "too_close_to_tell": 3}, "mean_difference": -0.04, "mean_absolute_difference_as_percent_of_the_mean_size": 20.3, "mean_absolute_difference_in_changes_between_members_as_percent_of_their_mean_size": 48.6}, "HSE06-D3 against CCSD(T)-corrected": {"on_each_member's_sign": {"agree": 4, "disagree": 0}, "on_each_pair's_order": {"agree": 3, "disagree": 0, "too_close_to_tell": 3}, "mean_difference": -0.08, "mean_absolute_difference_as_percent_of_the_mean_size": 40.5, "mean_absolute_difference_in_changes_between_members_as_percent_of_their_mean_size": 64.9}, "ωB97M-V against CCSD(T)-corrected": {"on_each_member's_sign": {"agree": 4, "disagree": 0}, "on_each_pair's_order": {"agree": 3, "disagree": 0, "too_close_to_tell": 3}, "mean_difference": -0.04, "mean_absolute_difference_as_percent_of_the_mean_size": 20.3, "mean_absolute_difference_in_changes_between_members_as_percent_of_their_mean_size": 54.1}}}]}